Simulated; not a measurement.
{"series": "Tensile strength of grain boundaries of Al (fcc) with Bi", "what_changes": "the boundary, and with it the coverage", "about": "These values are gathered from the members' own records, and the series may have further members that aren't given here. A pair of members is compared in the methods that have both. The methods disagree on it if two put it in opposite orders, each by more than any stated margin, and it's otherwise too close to tell if one is within that margin. Signs are counted likewise. A percentage is null where the mean size is within the margin. Agreement between methods doesn't show that they're right.", "quantities": [{"quantity": "the ideal tensile strength, in GPa", "methods_and_checks": ["Plane-wave PAW DFT in VASP 6.6.1 (our patched build, which its runs name), at 0 K, without vibrations or spin–orbit coupling. A periodic bicrystal is stretched along its boundaries' normal, with its width held at the bulk's and no shear strain, and its atoms are relaxed at each step. The strength is the highest normal stress on that path. r²SCAN, PBEsol and RPBE each have a path of their own, on their own lattice and with their own random shaking. The cell is too small for a crack or a dislocation to start locally, so this is an ideal strength, far above a real one. In our tests, other shaking and a finer k-mesh changed 15 strengths of six boundaries by a median 2%, but one by over 10% (Cu with Bi), and moved Cu's stresses before the peak by up to 9% of its strength, and Al's by about 5%. Merely rerunning an Ir boundary that rearranges changed its strength by up to 12%. Doubling the cell's narrow side lowered the strength of Mo's Σ5 (310) by 11%, and made the Σ3 (111) of Mo and W give way sooner too, but didn't change that of NiAl's Σ5 (310). A second code, our DFT code, with the unstretched cell's height and shear relaxed, gave seven r²SCAN strengths from 5% lower to 0.5% higher. This sort passed its lab check, of the sign of a guest's effect in metals, but with no margin. By the median of two or three boundaries, r²SCAN had the right sign for 36 of 37 pairs of guest and metal that mechanical tests find embrittled, and for 4 of 6 that they find strengthened. Three of those six changes are within 2% of zero, and it wrongly has Th weaken Ir by about 30%. Two more pairs had too few values. Most of the measurements are loose, and the strengths' sizes are unchecked."], "members": [{"member": "Σ5 (210)[001] symmetric tilt boundary, at 5.6 atoms per nm²", "note": "In PBEsol, the boundary with Bi had parted by its highest stress, with no bond left between the grains' own atoms, so that stress is what the guest's own bonds bear across the gap, and not what the intact boundary bore.", "r²SCAN": 4.3, "PBEsol": 6.7, "RPBE": 4.9}, {"member": "Σ7 (321)[-111] symmetric tilt boundary, at 3.4 atoms per nm²", "note": "In r²SCAN, PBEsol and RPBE, the boundary with Bi gave way in part before its highest stress, so that is a rearranged structure's, and may depend much on the steps and the shaking.", "r²SCAN": 5.9, "PBEsol": 8.1, "RPBE": 6.1}], "agreement": {"margin": 0.4, "all methods": {"on_each_member's_sign": {"agree": 2, "disagree": 0}, "on_each_pair's_order": {"agree": 1, "disagree": 0}}, "PBEsol against r²SCAN": {"on_each_member's_sign": {"agree": 2, "disagree": 0}, "on_each_pair's_order": {"agree": 1, "disagree": 0}, "mean_difference": 2.3, "mean_absolute_difference_as_percent_of_the_mean_size": 45.1, "mean_absolute_difference_in_changes_between_members_as_percent_of_their_mean_size": 12.5}, "RPBE against r²SCAN": {"on_each_member's_sign": {"agree": 2, "disagree": 0}, "on_each_pair's_order": {"agree": 1, "disagree": 0}, "mean_difference": 0.4, "mean_absolute_difference_as_percent_of_the_mean_size": 7.8, "mean_absolute_difference_in_changes_between_members_as_percent_of_their_mean_size": 25.0}}}, {"quantity": "its change from that of the clean boundary, in per cent", "methods_and_checks": ["Plane-wave PAW DFT in VASP 6.6.1 (our patched build, which its runs name), at 0 K, without vibrations or spin–orbit coupling. A periodic bicrystal is stretched along its boundaries' normal, with its width held at the bulk's and no shear strain, and its atoms are relaxed at each step. The strength is the highest normal stress on that path. r²SCAN, PBEsol and RPBE each have a path of their own, on their own lattice and with their own random shaking. The cell is too small for a crack or a dislocation to start locally, so this is an ideal strength, far above a real one. In our tests, other shaking and a finer k-mesh changed 15 strengths of six boundaries by a median 2%, but one by over 10% (Cu with Bi), and moved Cu's stresses before the peak by up to 9% of its strength, and Al's by about 5%. Merely rerunning an Ir boundary that rearranges changed its strength by up to 12%. Doubling the cell's narrow side lowered the strength of Mo's Σ5 (310) by 11%, and made the Σ3 (111) of Mo and W give way sooner too, but didn't change that of NiAl's Σ5 (310). A second code, our DFT code, with the unstretched cell's height and shear relaxed, gave seven r²SCAN strengths from 5% lower to 0.5% higher. This sort passed its lab check, of the sign of a guest's effect in metals, but with no margin. By the median of two or three boundaries, r²SCAN had the right sign for 36 of 37 pairs of guest and metal that mechanical tests find embrittled, and for 4 of 6 that they find strengthened. Three of those six changes are within 2% of zero, and it wrongly has Th weaken Ir by about 30%. Two more pairs had too few values. Most of the measurements are loose, and the strengths' sizes are unchecked."], "members": [{"member": "Σ5 (210)[001] symmetric tilt boundary, at 5.6 atoms per nm²", "note": "In PBEsol, the boundary with Bi had parted by its highest stress, with no bond left between the grains' own atoms, so that stress is what the guest's own bonds bear across the gap, and not what the intact boundary bore.", "r²SCAN": -59.9, "PBEsol": -38.6, "RPBE": -48.1}, {"member": "Σ7 (321)[-111] symmetric tilt boundary, at 3.4 atoms per nm²", "note": "In r²SCAN, PBEsol and RPBE, the boundary with Bi gave way in part before its highest stress, so that is a rearranged structure's, and may depend much on the steps and the shaking.", "r²SCAN": -37.3, "PBEsol": -14.9, "RPBE": -24.9}], "agreement": {"margin": 10.0, "all methods": {"on_each_member's_sign": {"agree": 2, "disagree": 0}, "on_each_pair's_order": {"agree": 1, "disagree": 0}}, "PBEsol against r²SCAN": {"on_each_member's_sign": {"agree": 2, "disagree": 0}, "on_each_pair's_order": {"agree": 1, "disagree": 0}, "mean_difference": 21.8, "mean_absolute_difference_as_percent_of_the_mean_size": 45.0, "mean_absolute_difference_in_changes_between_members_as_percent_of_their_mean_size": 4.9}, "RPBE against r²SCAN": {"on_each_member's_sign": {"agree": 2, "disagree": 0}, "on_each_pair's_order": {"agree": 1, "disagree": 0}, "mean_difference": 12.1, "mean_absolute_difference_as_percent_of_the_mean_size": 24.9, "mean_absolute_difference_in_changes_between_members_as_percent_of_their_mean_size": 2.7}}}]}